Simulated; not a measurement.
{"formula": "Gd4CoI5", "space_group": "P-1", "property": "Bader charges", "method": {"name": "r²SCAN+rVV10, with Bader's analysis of the density", "program": "our DFT code", "known_error": "In our tests on over 100 crystals, our DFT code's and VASP's mean charges of an element differed by 0.01 e in the median, and by about 0.3 e at most, in perchlorates, where our DFT code's match a calculation with all the electrons."}, "notes": ["Sites are numbered by element in the order of the structure's list, and are given only where an element's atoms differ by 0.05 e or more.", "A Bader charge is not an oxidation state: in a salt it's usually smaller, and in an alloy it also counts how the atoms share the space.", "Our own script averages the atoms' charges, and gives any maximum of the density on a bond between two like atoms of a non-metal or metalloid to those atoms.", "Electrons between the atoms, as in an electride, count as an atom's unless the density has a maximum there.", "The values leave out spin–orbit coupling.", "The remaining notes are on the crystal's structure and ground state.", "Without a U, r²SCAN+rVV10 can turn an insulating oxide or halide with moments into a metal.", "r²SCAN+rVV10 can give a metal moments that are too large, or that the real one lacks, and can choose the wrong order."], "caution": "The crystal's structure or ground state is in some doubt; see the notes after the results.", "structure": {"cell": {"a": 4.168, "b": 8.815, "c": 9.656, "alpha": 102.87, "beta": 102.29, "gamma": 91.18}, "sites": [["Gd", "2i", 0.1374, 0.0715, 0.2761], ["Gd", "2i", 0.4735, 0.2103, 0.0004], ["Co", "1a", 0, 0, 0], ["I", "1c", 0, 0.5, 0], ["I", "2i", 0.3209, 0.655, 0.6592], ["I", "2i", 0.3361, 0.1727, 0.6516]], "relaxed_in": "r²SCAN+rVV10", "starting_structure": "a guess, made by putting other elements into another crystal's structure, and relaxing or resizing it with learned potentials"}, "values": {"mean_charges_e": {"Gd": 1.42, "Co": -2.14, "I": -0.71}, "charges_of_unlike_sites_e": {"Gd1": 1.39, "Gd2": 1.46, "I1": -0.76, "I2": -0.68, "I3": -0.72}, "mean_basin_volumes_Å3": {"Gd": 20.3, "Co": 29.0, "I": 45.2}}, "ground_state": {"method": "r²SCAN+rVV10", "program": "our DFT code", "energy_above_hull_meV_per_atom": 0, "magnetic_order": "antiferromagnetic"}, "notes_on_the_results": {"notes": ["The remaining notes are on the crystal's structure and ground state.", "The crystal's relaxation began in space group C2/m with 10 atoms in the primitive cell, and didn't keep that symmetry.", "Against the structure on which the magnetic orders were first compared, the lowest one's relaxation strains the crystal by up to 1.2% and shifts atoms by up to 0.12 Å."]}, "run_times": {"this_property": ["Our DFT code, r²SCAN+rVV10 single point with Bader charges (20 atoms, 144 k-points, spin-polarised): 22 min on 16 vCPUs (Intel Xeon)."]}}